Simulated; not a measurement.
{"material": "I4₁/amd YSi₂(001) on P6₃/mmc BaAgP(10-10)", "family": "metals on semiconductors and insulators", "design": {"substrate": "BaAgP", "film": "YSi2", "fit": 1}, "method": "One abrupt interface between two stoichiometric slabs in vacuum, at 0 K, with the film strained to the substrate. Each crystal was relaxed beforehand in r²SCAN+rVV10 in VASP. The learned potential PET-MAD ranked its faces and endings, and with D3 chose the arrangement, and but for a ferromagnet set the film's thinning and inner displacements and each slab's far face, which DFT holds as they are. r²SCAN+rVV10 in our DFT code (PAW, 480 eV, dipole correction) relaxed up to 6 Å on each side of the interface, and the same atoms of each slab alone, for up to three pairs of endings. The values are those of the pair with the highest work of separation less what its two cuts cost in the potential. Band edges are those of the unstrained bulk crystals in HSE06, plus any spin–orbit shift from r²SCAN in VASP, lined up by the atoms' potentials in each slab's middle, and followed to the interface along any field there.", "check_against_measurements": {"summary": "The barriers were compared with published measurements on 249 pairs, whatever face was measured and with a pair's two barriers related by its measured gap, and were 0.45 eV off for electrons and 0.53 for holes (root mean square), with the largest misses on wide gaps. Their differences between two substrates under one metal beat predicting none, though for electrons only narrowly without the gaps of over 5 eV, but those between two metals on one substrate didn't: they were 0.44 eV off against 0.38, though 70% of those measured at 0.2 eV or more had the right sign. The works were compared with those of 62 pairs, mostly from liquid drops on ceramics or glass and then raised by 28% (the median by which the solid metals' calculated surface energies exceed their liquids' measured surface tensions), and were 0.76 J/m² too high on average, most of all on nitrides, SiC and diamond, and their differences were worse than predicting none (1.04 against 0.54 J/m²). The dipole is unchecked. Where two metals' barriers were calculated to differ by 0.65 eV or more, the measured difference was typically a third of that, so a ranking of metals is the calculation's, and may not hold in real contacts. The 25 electron barriers that were calculated at 0.6 eV or less, with 1.5 eV or more for holes, were 0.5 eV too low on average. About a fifth of the library was added after this comparison: most of its magnets, ordered alloys and semimetals, every crystal of over 24 atoms, and those with Pr, Nd or a noble gas. Eleven electron barriers with those metals, seven of them Cr's, were then 0.77 eV off, or 0.43 without Cr on BN, which was 2.2 eV too low. Three more were stopped unfinished.", "properties": {"electron barrier": {"bar": "missed, with an error in a change of substrate of 0.63 eV, against a bar of 0.40 and 1.31 for predicting no change", "least_change_taken_as_resolved": "0.65 eV"}, "hole barrier": {"bar": "missed, with an error in a change of substrate of 0.80 eV, against a bar of 0.40 and 1.71 for predicting no change", "least_change_taken_as_resolved": "0.8 eV"}}, "failed": {"a barrier's change between two metals on one substrate": "an error of 0.44 eV, against a bar of 0.40 and 0.38 for predicting no change", "work of separation": "an error in a change of 1.04 J/m², against a bar of 0.45 and 0.54 for predicting no change"}}, "warnings": ["Nothing tests whether the two crystals would react, or whether this interface could be grown. Other faces, endings or oxygen contents can give very different values."], "caution": "Some of these results are doubtful; see the notes after them.", "substrate": {"formula": "BaAgP", "space_group": "P6_3/mmc", "lattice_lengths_A": [4.484, 4.484, 8.865], "face": "(10-10)", "cells_in_the_ending": 1, "outer_planes_before_relaxing": "Ag, P at 1.3 Å, Ba₂ at 2.6 Å", "hse06_gap_eV": 0.73, "spin_orbit_coupling_included": true, "bare_ionisation_energy_eV": 3.65, "bare_electron_affinity_eV": 2.92}, "film": {"formula": "YSi2", "space_group": "I4_1/amd", "lattice_lengths_A": [3.953, 3.953, 14.593], "face": "(001)", "cells_in_the_ending": 1, "outer_planes_before_relaxing": "Si, Y at 1.2 Å, Si at 2.4 Å", "bare_work_function_eV": 4.55}, "fit": "5 cells of YSi₂(001) on 2 of BaAgP(10-10), with [120] along [0001], in 79.5 Å² and 132 atoms; the film is strained by +1.5% and +0.3% in the plane and −1.1% along its normal", "values": {"electron_barrier_eV": 0.77, "hole_barrier_eV": -0.03, "work_of_separation_J_per_m2": 1.15, "shortest_distance_across_A": 2.19, "interface_dipole_eV": 0.86}, "standard_errors": {"electron_barrier_eV": 0.2, "hole_barrier_eV": 0.2}, "definitions": {"electron_barrier_eV": "The substrate's conduction edge less the Fermi level.", "hole_barrier_eV": "The Fermi level less the substrate's valence edge.", "work_of_separation_J_per_m2": "The energy to part the interface into two relaxed slabs, with the film still strained.", "shortest_distance_across_A": "The shortest distance between an atom of the substrate and one of the film.", "interface_dipole_eV": "How far joining raises the film's levels against the substrate's, from where a common vacuum level puts them.", "standard_errors": "Rough allowances for tied endings, a field in a slab or charge in r²SCAN's bands. They aren't statistical, and leave out the method's own error."}, "search": ["the learned potential PET-MAD, with D3's dispersion, relaxed 32 placings, and has a work of separation of 1.15 J/m² for this one", "BaAgP ends, before relaxing and in one cell of its face, in Ag, P at 1.3 Å, Ba₂ at 2.6 Å", "YSi₂ ends, before relaxing and in one cell of its face, in Si, Y at 1.2 Å, Si at 2.4 Å"], "other_endings": [], "bonding": "shortest distance across 2.19 Å (Si–P, the film's atom first); contacts within 1.17 times their covalent radii and 0.7 Å of both atoms' shortest: Si–P 1.3 per nm² at 2.19 Å, Si–Ag 5.0 per nm² at 2.43–2.56 Å, Y–Ag 3.8 per nm² at 2.99–3.12 Å, Si–Ba 1.3 per nm² at 3.66 Å", "structure": {"cell_A": [[0.0, 8.865, 0.0], [-8.967, 0.0, 0.0], [0.0, 0.0, 51.2]], "symbols": "Ag P Ba Ba Ag P Ag P Ba Ba Ag P Ag P Ba Ba Ag P Ag P Ba Ba Ag P Ag P Ba Ba Ag P Ag P Ba Ba P Ag Ag P Ba Ba Ag P Ag P Ba Ba Ag P Ag P Ba Ba Ag P Ag P Ba Ba Ag P Ag P Ba Ba Ag P Ag P Ba Ba P Ag Si Y Si Si Y Si Si Y Si Si Y Si Si Y Si Si Y Si Si Y Si Si Y Si Si Y Si Si Y Si Si Y Si Si Y Si Si Y Si Si Y Si Si Y Si Si Y Si Si Y Si Si Y Si Si Y Si Si Y Si", "substrate_atoms": 72, "positions_from_the_learned_potential_A": [[-2.24, 6.65, 6.61], [-4.48, 6.65, 7.58], [-2.24, 0.03, 8.89], [-2.24, 4.4, 8.89], [-0.0, 6.65, 10.15], [-8.97, 2.22, 10.12], [-2.24, 2.22, 11.47], [-2.24, 6.65, 11.42], [-4.48, 0.0, 12.75], [-4.48, 4.43, 12.75], [-2.24, 6.65, 14.04], [-2.24, 2.22, 14.04], [-4.48, 2.22, 15.34], [-4.48, 6.65, 15.34], [-2.24, 0.0, 16.63], [-2.24, 4.43, 16.63], [-0.0, 6.65, 17.92], [-0.0, 2.22, 17.92], [-2.24, 2.22, 19.22], [-2.24, 6.65, 19.22], [-4.48, 0.0, 20.51], [-4.48, 4.43, 20.51], [-2.24, 6.65, 21.81], [-2.24, 2.22, 21.81], [-4.48, 2.22, 23.1], [-4.48, 6.65, 23.1], [-2.24, 0.0, 24.4], [-2.24, 4.43, 24.4], [-0.01, 6.66, 25.69], [-8.95, 2.22, 25.69], [-2.26, 2.2, 26.81], [-2.25, 6.63, 27.0], [-4.48, 8.68, 28.63], [-4.63, 4.49, 28.33], [-2.1, 1.95, 29.24], [-5.04, 2.33, 31.28], [-6.72, 6.65, 6.61], [-8.97, 6.65, 7.58], [-6.72, 0.03, 8.89], [-6.73, 4.4, 8.89], [-4.49, 6.65, 10.15], [-4.48, 2.22, 10.12], [-6.72, 2.22, 11.47], [-6.73, 6.65, 11.42], [-8.97, 0.0, 12.75], [-8.97, 4.43, 12.75], [-6.73, 6.65, 14.04], [-6.73, 2.22, 14.04], [-8.97, 2.22, 15.34], [-8.97, 6.65, 15.34], [-6.73, 0.0, 16.63], [-6.73, 4.43, 16.63], [-4.48, 6.65, 17.92], [-4.48, 2.22, 17.92], [-6.73, 2.22, 19.22], [-6.73, 6.65, 19.22], [-8.97, 0.0, 20.51], [-8.97, 4.43, 20.51], [-6.73, 6.65, 21.81], [-6.73, 2.22, 21.81], [-8.97, 2.22, 23.1], [-8.97, 6.65, 23.1], [-6.73, 0.0, 24.4], [-6.73, 4.43, 24.4], [-4.47, 6.68, 25.71], [-4.49, 2.23, 25.68], [-6.71, 2.16, 26.91], [-6.73, 6.66, 26.98], [-8.91, 8.6, 28.49], [-0.01, 4.51, 28.31], [-6.69, 2.14, 29.39], [-8.91, 2.29, 30.59], [-5.57, 4.06, 44.59], [-4.67, 6.72, 43.51], [-5.57, 4.07, 42.31], [-3.78, 4.95, 41.08], [-6.47, 5.84, 39.89], [-3.78, 4.95, 38.78], [-4.68, 6.72, 37.55], [-5.56, 4.05, 36.41], [-4.66, 6.7, 35.25], [-6.46, 5.84, 34.04], [-3.78, 5.0, 32.83], [-0.96, 4.27, 31.78], [-1.98, 5.83, 44.59], [-1.08, 8.49, 43.51], [-1.99, 5.84, 42.31], [-0.19, 6.72, 41.08], [-2.88, 7.61, 39.89], [-0.19, 6.73, 38.78], [-1.09, 8.49, 37.55], [-2.0, 5.82, 36.44], [-1.1, 8.5, 35.26], [-2.86, 7.6, 34.04], [-0.16, 6.78, 32.93], [-6.47, 5.77, 31.74], [-3.78, 0.51, 44.59], [-2.88, 3.18, 43.51], [-3.78, 0.52, 42.31], [-1.98, 1.4, 41.08], [-4.67, 2.29, 39.89], [-1.98, 1.41, 38.78], [-2.89, 3.17, 37.55], [-3.77, 0.52, 36.42], [-2.96, 3.14, 35.18], [-4.67, 2.25, 33.82], [-1.91, 1.38, 32.84], [-8.06, 0.43, 31.9], [-0.19, 2.29, 44.59], [-8.26, 4.95, 43.51], [-0.19, 2.3, 42.31], [-7.36, 3.18, 41.08], [-1.09, 4.06, 39.89], [-7.36, 3.18, 38.78], [-8.27, 4.95, 37.55], [-0.21, 2.3, 36.45], [-8.27, 4.98, 35.25], [-1.12, 4.07, 34.09], [-7.4, 3.2, 33.02], [-2.85, 3.4, 30.72], [-7.36, 7.6, 44.59], [-6.47, 1.4, 43.51], [-7.37, 7.61, 42.31], [-5.57, 8.5, 41.08], [-8.26, 0.52, 39.89], [-5.57, 8.5, 38.78], [-6.47, 1.4, 37.55], [-7.36, 7.61, 36.46], [-6.38, 1.42, 35.25], [-8.24, 0.53, 34.16], [-5.53, 8.4, 32.96], [-2.86, 7.67, 31.74]], "relaxed_positions_A": [[-2.24, 6.65, 6.61], [-4.48, 6.65, 7.58], [-2.24, 0.03, 8.89], [-2.24, 4.4, 8.89], [-0.0, 6.65, 10.15], [-8.97, 2.22, 10.12], [-2.24, 2.22, 11.47], [-2.24, 6.65, 11.42], [-4.48, 0.0, 12.75], [-4.48, 4.43, 12.75], [-2.24, 6.65, 14.04], [-2.24, 2.22, 14.04], [-4.48, 2.22, 15.34], [-4.48, 6.65, 15.34], [-2.24, 0.0, 16.63], [-2.24, 4.43, 16.63], [0.0, 6.65, 17.92], [0.0, 2.22, 17.92], [-2.24, 2.22, 19.22], [-2.24, 6.65, 19.22], [-4.48, 0.0, 20.51], [-4.48, 4.43, 20.51], [-2.24, 6.65, 21.81], [-2.24, 2.22, 21.81], [-4.48, 2.22, 23.1], [-4.48, 6.65, 23.1], [-2.24, 0.0, 24.4], [-2.24, 4.43, 24.4], [-0.02, 6.66, 25.67], [-8.97, 2.22, 25.74], [-2.28, 2.17, 26.88], [-2.25, 6.64, 26.99], [-4.48, 8.68, 28.57], [-4.65, 4.52, 28.27], [-2.09, 1.89, 29.37], [-4.96, 2.36, 31.26], [-6.72, 6.65, 6.61], [-8.97, 6.65, 7.58], [-6.72, 0.03, 8.89], [-6.73, 4.4, 8.89], [-4.49, 6.65, 10.15], [-4.48, 2.22, 10.12], [-6.72, 2.22, 11.47], [-6.73, 6.65, 11.42], [-8.97, 0.0, 12.75], [-8.97, 4.43, 12.75], [-6.73, 6.65, 14.04], [-6.73, 2.22, 14.04], [-8.97, 2.22, 15.34], [-8.97, 6.65, 15.34], [-6.73, 0.0, 16.63], [-6.73, 4.43, 16.63], [-4.48, 6.65, 17.92], [-4.48, 2.22, 17.92], [-6.73, 2.22, 19.22], [-6.73, 6.65, 19.22], [-8.97, 0.0, 20.51], [-8.97, 4.43, 20.51], [-6.73, 6.65, 21.81], [-6.73, 2.22, 21.81], [-8.97, 2.22, 23.1], [-8.97, 6.65, 23.1], [-6.73, 0.0, 24.4], [-6.73, 4.43, 24.4], [-4.48, 6.68, 25.7], [-4.5, 2.22, 25.71], [-6.73, 2.16, 26.93], [-6.74, 6.66, 26.97], [-8.91, 8.62, 28.43], [-0.03, 4.53, 28.28], [-6.64, 2.13, 29.43], [-8.86, 2.29, 30.56], [-5.57, 4.07, 44.53], [-4.67, 6.73, 43.45], [-5.57, 4.07, 42.25], [-3.78, 4.96, 41.02], [-6.47, 5.84, 39.83], [-3.78, 4.96, 38.72], [-4.68, 6.73, 37.49], [-5.55, 4.05, 36.35], [-4.65, 6.74, 35.21], [-6.44, 5.84, 34.01], [-3.75, 5.01, 32.87], [-0.91, 4.3, 31.72], [-1.98, 5.84, 44.53], [-1.08, 8.5, 43.45], [-1.98, 5.85, 42.25], [-0.19, 6.73, 41.02], [-2.88, 7.62, 39.83], [-0.19, 6.73, 38.72], [-1.09, 8.5, 37.49], [-2.0, 5.81, 36.36], [-1.1, 8.53, 35.21], [-2.86, 7.62, 33.98], [-0.15, 6.77, 32.99], [-6.44, 5.8, 31.73], [-3.78, 0.52, 44.53], [-2.88, 3.18, 43.45], [-3.78, 0.53, 42.25], [-1.98, 1.41, 41.02], [-4.67, 2.3, 39.83], [-1.98, 1.41, 38.72], [-2.89, 3.18, 37.49], [-3.78, 0.55, 36.35], [-2.93, 3.14, 35.12], [-4.67, 2.26, 33.8], [-1.94, 1.4, 32.74], [-8.07, 0.36, 31.81], [-0.19, 2.29, 44.53], [-8.26, 4.95, 43.45], [-0.19, 2.3, 42.25], [-7.36, 3.18, 41.02], [-1.09, 4.07, 39.83], [-7.36, 3.19, 38.72], [-8.27, 4.95, 37.49], [-0.2, 2.3, 36.37], [-8.26, 4.98, 35.19], [-1.1, 4.06, 34.03], [-7.38, 3.22, 32.99], [-2.82, 3.52, 30.65], [-7.36, 7.61, 44.53], [-6.47, 1.41, 43.45], [-7.37, 7.62, 42.25], [-5.57, 8.5, 41.02], [-8.26, 0.52, 39.83], [-5.57, 8.5, 38.72], [-6.47, 1.41, 37.49], [-7.35, 7.62, 36.39], [-6.38, 1.43, 35.19], [-8.25, 0.57, 34.07], [-5.57, 8.43, 32.97], [-2.87, 7.65, 31.7]], "largest_force_eV_per_A": 0.05}, "notes_on_the_results": {"known_limit": "The crystals have begun to react or mix, which the values include, where atoms have lost at least half of their shortest bonds to their own crystal and are bonded to the other: 1 Ag of BaAgP (from P to Si). Against measurements of liquid metals on crystals with a gap, this method's works of separation did worse than predicting no change. They are those of ideal, clean faces, and can be many times the measured ones, above all on diamond, SiC and nitrides.", "warnings": ["The Fermi level has reached r²SCAN's own valence band, whose carriers hold it back, so the barriers are less sure. The edges are read just behind the relaxed atoms.", "A negative barrier's size isn't reliable, since the edges were corrected after the charge had settled, and the k-mesh misses the band's extremum. It means that there is little or no barrier, and that the other is about the gap.", "The interface has rearranged, moving an atom of Si in YSi₂ by 2.4 Å. The work includes that, and another search could end elsewhere."]}, "run_times": ["structure search with the learned potential PET-MAD and D3 (132 atoms): 187 s on 16 vCPUs (AMD EPYC).", "r²SCAN+rVV10 potentials and edges of a bulk crystal in our DFT code (6 atoms): 8 s on 16 vCPUs (AMD EPYC).", "HSE06 band edges of a bulk crystal in our DFT code (6 atoms): 8 s on 16 vCPUs (AMD EPYC).", "r²SCAN+rVV10 relaxation of a slab in our DFT code, 3 runs (60 to 132 atoms): 31 to 269 s each on 16 vCPUs (AMD EPYC, Intel Xeon).", "r²SCAN+rVV10 single point of a slab in our DFT code, 3 runs (60 to 132 atoms): 30 to 227 s each on 16 vCPUs (AMD EPYC, Intel Xeon)."]}